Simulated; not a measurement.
{"formula": "AcH2At", "space_group": "P-3m1", "property": "Bader charges", "method": {"name": "r²SCAN+rVV10, with Bader's analysis of the density", "program": "our DFT code", "known_error": "In our tests on over 100 crystals, our DFT code's and VASP's mean charges of an element differed by 0.01 e in the median, and by about 0.3 e at most, in perchlorates, where our DFT code's match a calculation with all the electrons."}, "notes": ["A Bader charge is not an oxidation state: in a salt it's usually smaller, and in an alloy it also counts how the atoms share the space.", "Our own script averages the atoms' charges, and gives any maximum of the density on a bond between two like atoms of a non-metal or metalloid to those atoms.", "The values leave out spin–orbit coupling.", "The remaining notes are on the crystal's structure and ground state.", "Nearly all the compounds of At from which the hull is built are copies of like elements' compounds, so a missing competing phase is likelier than usual.", "Spin–orbit coupling, left out unless a result names it, is strong in At. In our r²SCAN tests it raised four astatides' formation energies by 0.2 eV per At atom, lowered KAtF₄'s by as much, and narrowed the astatides' gaps by up to 0.9 eV.", "The gap in r²SCAN+rVV10 is typically 20 to 30% too narrow, by our tests.", "With spin–orbit coupling a gap in r²SCAN+rVV10 is usually too narrow, so it needn't be nearer the real one than the gap without."], "structure": {"cell": {"a": 4.293, "c": 11.888}, "sites": [["Ac", "2d", "1/3", "2/3", 0.1499], ["H", "2c", 0, 0, 0.1328], ["H", "2d", "1/3", "2/3", 0.9372], ["At", "2d", "1/3", "2/3", 0.6474]], "relaxed_in": "r²SCAN+rVV10", "starting_structure": "a guess, made by putting other elements into another crystal's structure, with its cell estimated from like compounds, by learned potentials and a fit to DFT's volumes"}, "values": {"mean_charges_e": {"Ac": 1.98, "H": -0.68, "At": -0.62}, "mean_basin_volumes_Å3": {"Ac": 24.4, "H": 10.6, "At": 49.2}}, "ground_state": {"method": "r²SCAN+rVV10", "program": "our DFT code", "energy_above_hull_meV_per_atom": 0, "magnetic_order": "none"}, "run_times": {"this_property": ["Our DFT code, r²SCAN+rVV10 single point with Bader charges (8 atoms, 243 k-points): 20 s on 4 vCPUs (Intel Xeon)."]}}